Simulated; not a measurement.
{"subject": "Segregation of Mg to the Σ9 (114)[1-10] symmetric tilt boundary of Mo (bcc)", "series": ["Guests at the Σ9 (114)[1-10] symmetric tilt boundary of Mo (bcc), in which the guest changes", "Mg at the grain boundaries of Mo (bcc), in which the boundary changes", "Mg at the Σ9 (114)[1-10] symmetric tilt boundary of bcc metals, in which the host changes"], "method": "Plane-wave PAW r²SCAN, at a cutoff of 450 eV, with no spin–orbit coupling, zero-point energy or entropy. The periodic cell has 144 sites and one guest for every 0.84 nm² of the boundary, 8.9 Å from its images. Its size is fixed, and its second boundary, whose atoms are held, is 13.6 Å away. The learned potential PET-MAD proposed forms at the boundary from 25 starts. r²SCAN relaxed 7 of those forms, mostly the likeliest to be lowest. The perfect crystal, in a cell of 128 sites, was searched likewise. The starts had the guest both on sites and in holes, and an atom that it replaces goes to the perfect crystal. A guest beside a vacancy wasn't tried, and a large one may lie lower there. Relaxations ran to 0.015 eV/Å, looser than the program's default, on 5 k-points with a Gaussian smearing of 0.25 eV. Each energy is a single point on 24 k-points, at a smearing of 0.15 eV, with a search for lower electronic states, extrapolated to no smearing. In those the program solves a few k-points and interpolates to the rest, which isn't its default, and the search's trials take a coarser mesh. The other cells' meshes are about as dense. The other methods are such single points on r²SCAN's lowest structures, scaled to their own volume of Mo: PBEsol (300 eV, lengths × 0.9932) and RPBE (300 eV, lengths × 1.008). Neighbours are an element's atoms up to 1.25 times as far as its nearest. A segregation energy is a form's energy less that of the guest's lowest form in the perfect crystal, so a negative one means that the boundary binds it. Whether the guest would dissolve or precipitate isn't tested.", "known_errors": "In our tests on 14 cases in metals, twice the area moved the lowest segregation energy by 0.04 eV on average (6% of the mean size, and at most 0.20 eV), and the change in the work of separation by 0.05 eV on average (5% of the mean size, and at most 0.39 eV). Harder searches on other potentials found a form over 0.05 eV lower, in the bulk or at the boundary, in none of 40 random cases, and on the faces in 1 of 40.", "lab_check": "This sort missed its lab check, of segregation energies in metals. Differences between guests' enthalpies in one metal were off by 0.43 eV, or 139% of their measured size. The median of three of our higher-energy boundaries stood for a polycrystal. Ours is the lowest site's energy at 0 K, while a measurement is made hot, and averages over many sites.", "clean_boundary": {"method": "r²SCAN", "crystal": "bcc", "sigma": 9, "disorientation_deg": 38.94, "energy_J_m2": 2.092, "excess_volume_A": 0.28, "work_of_separation_J_m2": 4.62, "roomiest_hole_radius_A": 2.16, "roomiest_hole_radius_in_the_bulk_A": 1.76, "repeat_in_coincidence_cells": 1, "found_by": "A search of 4,079 trials on interatomic potentials, ranked by the learned PET-MAD, varied the grains' slide, the boundary's number of atoms and its repeat, at the crystal's composition. r²SCAN relaxed the lowest candidates, and this is the lowest of those that ended soundly, or the simplest that ties with it."}, "in_the_perfect_crystal": [{"form": "in place of Mo", "r²SCAN": {"site_without_the_guest": {"neighbours": "14 Mo at a mean 2.91 Å", "Voronoi_volume_A3": 15.6}, "guest_to_neighbours_A": {"Mo": [2.78, 2.78, 2.78, 2.78, 2.78, 2.78, 2.78, 2.78, 3.12, 3.12, 3.12, 3.12, 3.12, 3.12]}, "guest_Voronoi_volume_A3": 16.1, "largest_move_of_the_host_A": 0.05, "guest_Bader_charge_e": 1.56}}], "at_the_boundary": [{"form": "in place of Mo, 0.3 Å from the plane (the roomiest site)", "such_places_per_nm2": 4.75, "r²SCAN": {"site_without_the_guest": {"neighbours": "12 Mo at a mean 3.05 Å", "Voronoi_volume_A3": 19.3}, "guest_to_neighbours_A": {"Mo": [2.81, 2.97, 3.03, 3.07, 3.08, 3.09, 3.09, 3.09, 3.09, 3.13, 3.19, 3.31, 3.31, 3.36, 3.36]}, "guest_Voronoi_volume_A3": 20.1, "largest_move_of_the_host_A": 0.17, "guest_Bader_charge_e": 1.57, "segregation_energy_eV": -1.1}}, {"form": "in place of Mo, 1.9 Å from the plane", "such_places_per_nm2": 4.75, "r²SCAN": {"site_without_the_guest": {"neighbours": "9 Mo at a mean 2.82 Å", "Voronoi_volume_A3": 16.7}, "guest_to_neighbours_A": {"Mo": [2.61, 2.71, 2.77, 2.84, 2.84, 2.91, 3.07, 3.07, 3.18, 3.19, 3.2, 3.21, 3.26]}, "guest_Voronoi_volume_A3": 18.1, "largest_move_of_the_host_A": 0.21, "guest_Bader_charge_e": 1.54, "segregation_energy_eV": -0.13}}, {"form": "in place of Mo, 2.1 Å from the plane", "such_places_per_nm2": 4.75, "r²SCAN": {"site_without_the_guest": {"neighbours": "13 Mo at a mean 2.90 Å", "Voronoi_volume_A3": 16.2}, "guest_to_neighbours_A": {"Mo": [2.64, 2.71, 2.79, 2.84, 2.84, 2.88, 3.08, 3.08, 3.16, 3.16, 3.17, 3.18, 3.25]}, "guest_Voronoi_volume_A3": 18.0, "largest_move_of_the_host_A": 0.49, "guest_Bader_charge_e": 1.54, "segregation_energy_eV": -0.1}}, {"form": "in place of Mo, 2.6 Å from the plane", "such_places_per_nm2": 4.75, "r²SCAN": {"site_without_the_guest": {"neighbours": "14 Mo at a mean 2.93 Å", "Voronoi_volume_A3": 16.1}, "guest_to_neighbours_A": {"Mo": [2.73, 2.73, 2.75, 2.81, 2.81, 2.85, 2.86, 2.9, 3.02, 3.02, 3.18, 3.18, 3.18, 3.22]}, "guest_Voronoi_volume_A3": 16.7, "largest_move_of_the_host_A": 0.09, "guest_Bader_charge_e": 1.56, "segregation_energy_eV": -0.02}}, {"form": "in place of Mo, 2.9 Å from the plane", "such_places_per_nm2": 4.75, "r²SCAN": {"site_without_the_guest": {"neighbours": "14 Mo at a mean 2.91 Å", "Voronoi_volume_A3": 15.7}, "guest_to_neighbours_A": {"Mo": [2.72, 2.72, 2.74, 2.8, 2.8, 2.83, 2.84, 2.91, 3.05, 3.05, 3.07, 3.14, 3.17, 3.17]}, "guest_Voronoi_volume_A3": 16.4, "largest_move_of_the_host_A": 0.16, "guest_Bader_charge_e": 1.56, "segregation_energy_eV": 0.0}}, {"form": "in place of Mo, on the plane (the tightest site)", "such_places_per_nm2": 4.75, "r²SCAN": {"site_without_the_guest": {"neighbours": "11 Mo at a mean 2.78 Å", "Voronoi_volume_A3": 15.1}, "guest_to_neighbours_A": {"Mo": [2.61, 2.64, 2.69, 2.69, 2.7, 2.7, 2.74, 2.91, 2.91, 3.02, 3.02]}, "guest_Voronoi_volume_A3": 15.5, "largest_move_of_the_host_A": 0.14, "guest_Bader_charge_e": 1.52, "segregation_energy_eV": 0.1}}], "lowest_form": {"segregation_energy_eV": {"r²SCAN": -1.1, "PBEsol": -1.06, "RPBE": -1.07}, "agreement": "The methods agree on the sign. In r²SCAN, PBEsol and RPBE the boundary binds the guest. They span 0.04 eV, or 4% of the largest."}, "cohesion": {"method": "The cell is parted at the weakest cut that was found for the clean boundary (others may be as weak) by 13 Å of vacuum, with a dipole correction, and relaxed. The change in the work of separation is the guest's energy on the faces less that in its lowest form at the boundary (Rice and Wang's measure), so a positive one strengthens it and a negative one embrittles it. This is ideal brittle parting, with no plasticity, and it matters only as far as the guest gathers there. r²SCAN relaxed 3 of the potential's forms on the faces.", "lab_check": "This sort passed its lab check, of the sign of a guest's effect on cohesion in metals. Most of those measurements are loose, and the size of the change is unchecked.", "with_the_guest_in_its_lowest_form_on_or_just_under_either_face": {"form": "added, 1.1 Å beyond the outermost plane of a face", "r²SCAN": {"guest_to_neighbours_A": {"Mo": [2.84, 2.89, 2.9, 2.99, 3.12, 3.12, 3.3]}, "largest_move_of_the_host_A": 0.06, "guest_Bader_charge_e": 1.19, "change_in_work_function_eV": -0.04, "segregation_energy_eV": -2.08}, "change_in_work_of_separation_eV_per_guest": {"r²SCAN": -0.98, "PBEsol": -1.06, "RPBE": -0.82}, "at_this_coverage": {"r²SCAN": {"J_m2": -0.19, "percent_of_the_clean_work": -4.0}}, "agreement": "The methods agree on the sign. In r²SCAN, PBEsol and RPBE it lowers the work of separation of the boundary. They span 0.24 eV, or 23% of the largest."}, "with_the_guest_left_where_that_cut_finds_it": {"form": "in place of Mo, 0.2 Å beneath the outermost plane of a face", "r²SCAN": {"site_without_the_guest": {"neighbours": "8 Mo at a mean 2.81 Å"}, "guest_off_that_site_A": 0.43, "guest_to_neighbours_A": {"Mo": [2.92, 2.94, 2.94, 2.94, 2.97, 3.16, 3.16, 3.22, 3.22, 3.43]}, "largest_move_of_the_host_A": 0.5, "guest_Bader_charge_e": 1.41, "change_in_work_function_eV": -0.04, "segregation_energy_eV": -1.88}, "change_in_work_of_separation_eV_per_guest": {"r²SCAN": -0.78, "PBEsol": -0.85, "RPBE": -0.67}, "at_this_coverage": {"r²SCAN": {"J_m2": -0.15, "percent_of_the_clean_work": -3.2}}, "agreement": "The methods agree on the sign. In r²SCAN, PBEsol and RPBE it lowers the work of this parting, which isn't the easiest. They span 0.18 eV, or 21% of the largest."}}, "structure": {"about": "The lowest form at the boundary, relaxed in r²SCAN, in Å, from the guest outwards. The boundary is normal to z.", "cell": [[8.912, 0.0, 0.0], [0.0, 9.452, 0.0], [0.0, 0.0, 27.294]], "atoms": "Mg 0.00 0.00 0.00; Mo 0.00 -2.81 0.00; Mo 0.00 2.62 1.40; Mo 0.00 2.71 -1.35; Mo -2.24 2.11 0.01; Mo 2.24 2.10 0.01; Mo 2.26 0.47 2.05; Mo -2.26 0.46 2.05; Mo -2.26 0.53 -2.04; Mo 2.26 0.53 -2.04; Mo 0.00 -1.52 -2.74; Mo 0.00 -1.59 2.77; Mo -2.22 -2.05 -1.35; Mo 2.23 -2.05 -1.35; Mo 2.22 -2.11 1.37; Mo -2.22 -2.12 1.37; Mo 0.00 1.09 -3.44; Mo 0.00 1.01 3.48; Mo 4.45 -0.02 0.15; Mo 0.00 -4.22 -2.06; Mo 2.23 3.13 2.80; Mo -2.23 3.13 2.80; Mo 0.00 -4.30 2.05; Mo -2.23 3.22 -2.75; Mo 2.23 3.22 -2.75; Mo 2.23 -0.97 -4.24; Mo -2.23 -0.97 -4.24; Mo 2.23 -1.06 4.27; Mo -2.23 -1.06 4.27; Mo -4.45 -2.65 0.00; Mo 2.25 4.71 0.21; Mo -2.25 4.71 0.21; Mo 4.46 2.64 1.38; Mo -4.45 2.73 -1.35; Mo -4.45 -1.52 -2.75; Mo 4.45 -1.60 2.77; Mo -2.23 -3.63 -3.46; Mo 2.23 -3.63 -3.46; Mo 2.23 -3.72 3.48; Mo -2.23 -3.72 3.48; Mo 0.00 3.66 4.28; Mo 0.00 3.75 -4.25; Mo 2.22 1.63 -4.96; Mo -2.23 1.63 -4.96; Mo 2.22 1.54 4.99; Mo -2.23 1.54 4.99; Mo 0.00 -0.47 -5.71; Mo 4.45 1.00 3.47; Mo -4.46 1.10 -3.44; Mo 0.00 -0.57 5.74; Mo 0.00 -3.09 -4.96; Mo 0.00 -3.18 4.97; Mo -4.46 -4.19 -2.03; Mo 4.45 -4.27 2.02; Mo 0.00 2.15 -6.41; Mo 0.00 2.05 6.45; Mo 4.45 3.66 4.28; Mo 4.46 3.75 -4.24; Mo 4.45 -0.46 -5.71; Mo 2.23 -2.58 -6.42; Mo -2.23 -2.58 -6.42; Mo 4.45 -0.56 5.73; Mo 2.23 -2.67 6.45; Mo -2.23 -2.67 6.45; Mo 4.45 -3.09 -4.96; Mo 4.45 -3.18 4.98; Mo 2.22 4.17 5.74; Mo -2.23 4.17 5.74; Mo 2.22 4.26 -5.71; Mo -2.23 4.26 -5.71; Mo 2.23 0.07 -7.21; Mo -2.23 0.07 -7.21; Mo 2.23 -0.03 7.25; Mo -2.23 -0.03 7.25; Mo 4.45 2.15 -6.41; Mo 4.45 2.05 6.44; Mo 0.00 -2.04 -7.92; Mo 0.00 -2.14 7.95; Mo 0.00 -4.66 -7.21; Mo 0.00 4.70 7.25; Mo 2.23 2.68 -7.92; Mo 2.23 2.58 7.96; Mo -2.23 2.68 -7.92; Mo -2.23 2.58 7.96; Mo 0.00 0.59 -8.69; Mo 0.00 0.48 8.70; Mo 4.46 -2.04 -7.92; Mo 4.45 -2.14 7.95; Mo 4.45 -4.66 -7.21; Mo 4.45 4.70 7.24; Mo 2.23 -1.54 -9.38; Mo -2.23 -1.54 -9.38; Mo 4.45 0.59 -8.68; Mo 4.45 0.48 8.70; Mo 2.22 -1.64 9.42; Mo -2.23 -1.64 9.42; Mo 2.23 -4.14 -8.69; Mo -2.23 -4.14 -8.69; Mo 0.00 3.19 -9.38; Mo 0.00 3.08 9.42; Mo 2.23 -4.25 8.70; Mo -2.23 -4.25 8.70; Mo 2.23 1.12 -10.18; Mo -2.23 1.12 -10.18; Mo 2.22 1.02 10.21; Mo -2.23 1.02 10.21; Mo 0.00 -3.61 -10.18; Mo 0.00 -3.71 10.21; Mo 4.45 3.08 9.42; Mo 4.45 3.19 -9.38; Mo 0.00 -1.01 -10.87; Mo 0.00 -1.11 10.92; Mo 4.45 -3.61 -10.18; Mo 2.23 3.72 -10.87; Mo -2.23 3.72 -10.87; Mo 2.22 3.62 10.92; Mo -2.23 3.62 10.92; Mo 0.00 1.59 11.62; Mo 4.45 -3.71 10.21; Mo 0.00 1.68 -11.64; Mo 4.45 -1.01 -10.87; Mo 4.45 -1.11 10.92; Mo 2.22 -3.04 -11.64; Mo -2.23 -3.04 -11.64; Mo 2.22 -3.14 11.62; Mo -2.23 -3.14 11.62; Mo 2.22 -0.48 -12.27; Mo -2.23 -0.48 -12.27; Mo 2.22 -0.59 12.30; Mo -2.23 -0.59 12.30; Mo 4.45 1.59 11.62; Mo 4.45 1.68 -11.65; Mo 0.00 4.13 12.30; Mo 0.00 4.25 -12.27; Mo 0.00 0.03 13.64; Mo 0.00 -2.60 -13.43; Mo 4.45 4.13 12.30; Mo 4.45 4.25 -12.27; Mo 2.22 2.13 -13.43; Mo -2.23 2.13 -13.43; Mo 4.45 0.03 13.64; Mo 4.45 -2.60 -13.43; Mo 2.22 -4.70 13.64; Mo -2.23 -4.70 13.64"}, "run_times": ["relaxations with the learned potential PET-MAD, which propose the guest's sites, 3 runs (128 to 144 atoms): 103 to 182 s each on 16 vCPUs (AMD EPYC).", "r²SCAN relaxation, 15 runs (128 to 144 atoms): 177 to 1,401 s each on 8 vCPUs (AMD EPYC).", "r²SCAN single point, with a search for lower electronic states, in the DFT code (128 atoms): 340 s on 16 vCPUs (AMD EPYC).", "r²SCAN single point, with a search for lower electronic states, in the DFT code, 2 runs (128 to 144 atoms): 39 to 96 s each on one H100.", "PBEsol stresses of the perfect crystal, for its lattice, in the DFT code (1 atoms): 5 s on 16 vCPUs (AMD EPYC).", "PBEsol single point, with a search for lower electronic states, in the DFT code, 2 runs (128 to 144 atoms): 26 to 27 s each on one H100.", "PBEsol single point, with a search for lower electronic states, in the DFT code, 2 runs (128 to 144 atoms): 144 to 545 s each on 16 vCPUs (AMD EPYC).", "RPBE stresses of the perfect crystal, for its lattice, in the DFT code (1 atoms): 4 s on 16 vCPUs (AMD EPYC).", "RPBE single point, with a search for lower electronic states, in the DFT code, 5 runs (128 to 145 atoms): 25 to 39 s each on one H200.", "RPBE single point, with a search for lower electronic states, in the DFT code, 2 runs (128 to 144 atoms): 100 to 686 s each on 16 vCPUs (AMD EPYC).", "r²SCAN single point, with a search for lower electronic states, in the DFT code, 10 runs (144 to 145 atoms): 48 to 90 s each on one H200.", "PBEsol single point, with a search for lower electronic states, in the DFT code, 3 runs (144 to 145 atoms): 22 to 29 s each on one H200.", "r²SCAN relaxation, 6 runs (144 to 145 atoms): 18 to 21 s each on one H200."]}